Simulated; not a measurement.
{"property": "nucleation of a metal on a surface: a small cluster, flat against heaped", "metal": "Rh", "atoms": 6, "substrate": "bare GaN(10-10)", "series": ["Rh clusters on bare GaN(10-10), by the number of atoms", "Clusters of 6 atoms on bare GaN(10-10), by the metal", "Clusters of 6 Rh atoms, by the substrate"], "slab": "The slab was cut from the bulk crystal, with 4 bilayers and a bare, relaxed back. The lowest 2 are held. Its cell has 96 atoms.", "method": "Plane-wave PAW DFT, with a dipole correction, a 2×2 k-mesh and 0.03 eV of Gaussian smearing, from which the energies are extrapolated to none. r²SCAN+rVV10 (cutoff 510 eV) chose the structures. PBEsol (510 eV) and rev-vdW-DF2 (510 eV) relaxed those again wherever they give a value, with no wider search. All are on r²SCAN+rVV10's lattice. HSE06+D3(BJ) (510 eV) gives single points on r²SCAN+rVV10's structures. In the DFT code each final energy had a search for lower electronic states with collinear spins, which doesn't try every magnetic order. There is no spin–orbit, zero-point or thermal term, and no vibrations were calculated. The free atom is in each method's lowest state, which needn't be the real atom's.", "search": "The learned potentials PET-MAD-S v1.6.0 and PET-OMat-S v1.0.0 (with D3) and a third one relaxed 530 random, grown and altered starts, and any that split or came within 4.3 Å of its periodic image was dropped. r²SCAN+rVV10 at 450 eV on a 1×1 k-mesh shifted off Γ began to relax 22 of their low structures, and went on with 6, of which 2 had the full settings. A potential also chose some of the relaxations' steps, but every structure here ends on DFT's own forces (at most 0.06 eV/Å, or 0.08 in the other relaxed methods).", "definitions": "A cluster is heaped if an atom sits on top of others, or stands over 1.2 Å above one and clearly further from the slab, so an upright one counts. Any other is called flat, and can be tilted, puckered or even three-dimensional. Either may be a saddle. One under which a bond of the slab has parted counts apart, as reacted. Reactions, alloying and defects weren't searched for. But for their difference, the energies are of the lower of flat and heaped, and a positive binding is a gain.", "known_errors": "This method missed our own marks against measurements. In r²SCAN+rVV10, dimers' binding on metals had a median error of 47% (0.09 eV; always guessing the measured median gives 34%), too strong in 6 of 14, with the right sign in 10 of 11 changes over 0.1 eV. Lone atoms' binding, nearly all on metals, had a median error of 26% (0.53 eV; always guessing the measured median gives 15%), too strong in 21 of 26, with the right sign in 48 of 62 changes over 0.1 eV. Whether the flat cluster of six is the lower gave the observed wetting in 50 of 59 pairs, and wrongly said 'wets' in 9 and 'does not wet' in 0, while guessing that metals alone are wetted gets 50. No nitride, silica or passivated face was among these. A search of twice the effort from another seed, on 25 random pairs of this sort, ended over 0.1 eV lower for 8 of 129 structures and as much higher for 1 (by at most 1.2 eV, or 11% of that one's binding against free atoms). It found 6 forms that the first hadn't, and missed 3. With a denser mesh (and a metal one layer thicker) or a wider sheet, the binding per atom of 12 clusters of four against free atoms moved by at most 0.09 eV (2%). Heaped less flat moved by at most 0.11 eV (10% of its mean size), but for one case whose new search missed the lowest heap, by 2.0 eV.", "doubts": ["Some of these results are doubtful; see the notes after them."], "note": "Its flat form's atoms differ in height by 0.9 Å, so that form isn't a level layer.", "energies_eV": {"heaped less flat, for the whole cluster (positive if flat is lower)": {"r²SCAN+rVV10": 0.3, "PBEsol": 0.26, "rev-vdW-DF2": 0.35, "HSE06+D3(BJ)": 0.24}, "binding per atom, against lone adatoms": {"r²SCAN+rVV10": 1.14, "PBEsol": 1.27, "rev-vdW-DF2": 1.22, "HSE06+D3(BJ)": 0.87}, "binding of the last atom, against a lone adatom": {"r²SCAN+rVV10": 1.48, "PBEsol": 1.84, "rev-vdW-DF2": 1.64}, "energy per atom over the bulk metal": {"r²SCAN+rVV10": 1.5, "PBEsol": 1.65, "rev-vdW-DF2": 1.47}, "binding per atom, against free atoms": {"r²SCAN+rVV10": 4.28, "PBEsol": 5.02, "rev-vdW-DF2": 4.64, "HSE06+D3(BJ)": 3.72}, "binding against two clusters, of 4 and 2 atoms": {"r²SCAN+rVV10": 1.94, "PBEsol": 2.01, "rev-vdW-DF2": 1.7, "HSE06+D3(BJ)": 1.45}, "binding against two clusters, of 3 and 3 atoms": {"r²SCAN+rVV10": 2.14, "PBEsol": 2.13, "rev-vdW-DF2": 1.74}}, "agreement_on_the_sign": {"heaped less flat, for the whole cluster (positive if flat is lower)": "all 4 methods agree", "binding per atom, against lone adatoms": "all 4 methods agree"}, "structures_in_r²SCAN+rVV10": {"surface_cell_ang": [[10.85, 0.0], [-4.94, 9.09]], "flat": {"shape": "three-dimensional", "raised_atoms": 0, "distances_between_neighbours_ang": [2.38, 2.39, 2.4, 2.49, 2.5, 2.65, 2.65], "each_atom's_nearest_in_the_slab_ang": ["Ga 2.48", "N 1.96", "N 1.96", "N 2.04", "N 2.04", "Ga 2.48"], "heights_over_the_clean_slab's_highest_atom_but_H_ang": [2.5, 1.58, 1.58, 1.69, 1.69, 2.5], "largest_move_of_a_slab_atom_but_H_ang": 0.5, "bader_charge_e": 0.1, "atoms'_Hirshfeld_moments_muB": [1.0, 0.2, 0.2, 0.7, 0.7, 1.0], "moment_of_the_cell_muB": 4.0, "highest_filled_and_lowest_empty_level_on_the_mesh_from_the_vacuum_eV": [-4.5, -4.07], "binding_within_the_cluster_lifted_off_and_frozen_eV": 14.47, "binding_of_that_frozen_cluster_to_the_slab_eV": 11.22, "distance_to_its_periodic_image_ang": 5.5, "atoms_from_its_middle_ang": ["Rh 1.06 0.53 0.57", "Rh -2.22 1.57 -0.34", "Rh -0.11 2.72 -0.34", "Rh 0.10 -2.68 -0.23", "Rh 2.20 -1.54 -0.23", "Rh -1.03 -0.61 0.57"], "nearest_slab_atoms_ang": ["N 0.60 2.15 -2.08", "N -2.13 0.67 -2.08", "N 0.35 -3.95 -1.81", "N 3.12 -2.45 -1.81", "Ga -1.16 -1.04 -1.86", "Ga 1.51 0.41 -1.87", "Ga -3.61 3.39 -1.77", "Ga -0.88 4.88 -1.77", "Ga 1.42 -2.62 -2.79", "Ga -1.09 2.01 -2.97", "Ga 1.76 3.52 -2.79", "Ga -3.91 0.44 -2.79", "Ga -1.38 -4.12 -2.71", "Ga 4.21 -1.09 -2.71", "N 0.48 -0.89 -2.90", "N -2.01 3.71 -2.87"]}, "heaped": {"shape": "three-dimensional", "raised_atoms": 1, "distances_between_neighbours_ang": [2.35, 2.36, 2.37, 2.42, 2.49, 2.58, 2.61, 2.81], "each_atom's_nearest_in_the_slab_ang": ["Ga 2.51", "Ga 3.00", "N 2.01", "N 1.96", "N 2.07", "N 2.04"], "heights_over_the_clean_slab's_highest_atom_but_H_ang": [2.59, 3.06, 1.82, 1.59, 1.63, 1.66], "largest_move_of_a_slab_atom_but_H_ang": 0.56, "bader_charge_e": 0.11, "atoms'_Hirshfeld_moments_muB": [1.1, 1.2, 0.9, 0.2, 0.2, 0.3], "moment_of_the_cell_muB": 4.0, "highest_filled_and_lowest_empty_level_on_the_mesh_from_the_vacuum_eV": [-4.4, -4.02], "binding_within_the_cluster_lifted_off_and_frozen_eV": 14.64, "binding_of_that_frozen_cluster_to_the_slab_eV": 10.76, "distance_to_its_periodic_image_ang": 5.4, "atoms_from_its_middle_ang": ["Rh 0.91 0.61 0.53", "Rh -1.15 -0.87 1.00", "Rh -1.53 1.11 -0.24", "Rh -0.09 3.04 -0.47", "Rh -0.12 -2.47 -0.43", "Rh 1.99 -1.43 -0.40"], "nearest_slab_atoms_ang": ["N 0.52 2.33 -2.19", "N -2.22 0.78 -2.09", "N 3.00 -2.28 -1.94", "N 0.19 -3.73 -2.03", "Ga -1.26 -0.94 -2.00", "Ga 1.39 0.58 -1.93", "Ga -1.00 5.04 -1.83", "Ga 1.32 -2.38 -2.94", "Ga -1.20 2.13 -3.01", "Ga 1.64 3.69 -2.93", "N 0.37 -0.68 -3.04", "Ga -1.55 -3.94 -2.89", "Ga 4.09 -0.92 -2.84", "N -2.13 3.85 -2.98"]}}, "states_in_HSE06+D3(BJ)": {"flat": {"moment_of_the_cell_muB": 4.0, "highest_filled_and_lowest_empty_level_on_the_mesh_from_the_vacuum_eV": [-4.82, -3.47]}, "heaped": {"moment_of_the_cell_muB": 4.0, "highest_filled_and_lowest_empty_level_on_the_mesh_from_the_vacuum_eV": [-4.71, -3.51]}, "clean slab": {"band_edges_from_the_vacuum_on_a_2x2_mesh_through_Gamma_eV": [-6.27, -3.46]}, "D3's_part_of_heaped_less_flat_which_can_jump_with_coordination_eV": 0.08}, "lone_adatom": {"binding_against_the_free_atom_eV": {"r²SCAN+rVV10": 3.14, "PBEsol": 3.76, "rev-vdW-DF2": 3.42, "HSE06+D3(BJ)": 2.84}, "in_r²SCAN+rVV10": {"each_atom's_nearest_in_the_slab_ang": ["N 2.23, N 2.23, Ga 2.53, Ga 2.54"], "heights_over_the_clean_slab's_highest_atom_but_H_ang": [1.49], "largest_move_of_a_slab_atom_but_H_ang": 0.2, "bader_charge_e": 0.1, "atoms'_Hirshfeld_moments_muB": [1.0], "moment_of_the_cell_muB": 1.0, "highest_filled_and_lowest_empty_level_on_the_mesh_from_the_vacuum_eV": [-4.86, -3.8]}}, "free_atom's_unpaired_electrons": {"r²SCAN+rVV10": 3.0, "PBEsol": 3.0, "rev-vdW-DF2": 3.0, "HSE06+D3(BJ)": 3.0}, "bulk_metal_cohesive_energy_eV": {"r²SCAN+rVV10": 5.79, "PBEsol": 6.67, "rev-vdW-DF2": 6.11}, "clean_slab_in_r²SCAN+rVV10": {"band_edges_from_the_vacuum_on_a_2x2_mesh_through_Gamma_eV": [-5.87, -3.91]}, "other_runs": "Those of the lone adatom, the clean slab and the other references are in this pair's record of two atoms, and each smaller cluster's in its own.", "notes_on_the_results": {"doubts": ["With 4, 5 and 6 Rh a learned potential gave a lower structure that came too near its periodic image, such as an endless chain, so a larger cell may hold a lower and longer shape."]}, "run_times": ["relaxations with a learned potential, and not DFT, 5 runs (102 atoms): 1 to 31 s each on one shared H100.", "search for a cluster's structures on the learned potential PET-MAD-S v1.6.0 (102 atoms): 606 s on 8 vCPUs (AMD EPYC).", "search for a cluster's structures on the learned potential PET-OMat-S v1.0.0 (102 atoms): 1,136 s on 8 vCPUs (AMD EPYC).", "r²SCAN+rVV10 points of a first look at a cluster, in the DFT code, 7 runs (102 atoms): 163 to 368 s each on 8 vCPUs (AMD EPYC, Intel Xeon).", "r²SCAN+rVV10 points of a first look at a cluster (first steps chosen on PET-MAD-S v1.6.0, corrected to them), in the DFT code, 7 runs (102 atoms): 137 to 465 s each on 8 vCPUs (AMD EPYC, Intel Xeon).", "r²SCAN+rVV10 points of a first look at a cluster (first steps chosen on PET-OMat-S v1.0.0, corrected to them), in the DFT code, 8 runs (102 atoms): 155 to 585 s each on 8 vCPUs (AMD EPYC, Intel Xeon).", "r²SCAN+rVV10 points that relax a cluster (first steps chosen on PET-MAD-S v1.6.0, corrected to them), in the DFT code, 4 runs (102 atoms): 188 to 412 s each on 8 vCPUs (AMD EPYC, Intel Xeon).", "r²SCAN+rVV10 points that relax a cluster, in the DFT code (102 atoms): 88 s on 8 vCPUs (AMD EPYC).", "r²SCAN+rVV10 points that relax a cluster (first steps chosen on PET-OMat-S v1.0.0, corrected to them), in the DFT code (102 atoms): 631 s on 8 vCPUs (AMD EPYC).", "r²SCAN+rVV10 points that relax a cluster, with the search for lower states (first steps chosen on PET-MAD-S v1.6.0, corrected to them), in the DFT code, 2 runs (102 atoms): 764 to 889 s each on 16 vCPUs (AMD EPYC, Intel Xeon).", "PBEsol points that relax a cluster, with the search for lower states (first steps chosen on PET-MAD-S v1.6.0, corrected to them), in the DFT code, 2 runs (102 atoms): 371 to 1,401 s each on 16 vCPUs (AMD EPYC, Intel Xeon).", "PBEsol points that relax a cluster, with the search for lower states, in the DFT code (102 atoms): 579 s on 16 vCPUs (Intel Xeon).", "rev-vdW-DF2 points that relax a cluster, with the search for lower states (first steps chosen on PET-MAD-S v1.6.0, corrected to them), in the DFT code, 2 runs (102 atoms): 311 to 354 s each on 16 vCPUs (AMD EPYC).", "HSE06+D3(BJ) single point of a cluster on its slab, with the search for lower states, in the DFT code, 2 runs (102 atoms): 132 to 236 s each on one H200.", "r²SCAN+rVV10 single points of a cluster lifted off its slab, with the search for lower states, in the DFT code, 2 runs (6 atoms): 271 to 330 s each on 8 vCPUs (AMD EPYC)."]}